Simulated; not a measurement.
{"material": "P4₂/nmc HfO₂(100) on Pa-3 FeS₂(100)", "family": "junctions of semiconductors and insulators", "design": {"substrate": "FeS2", "film": "HfO2 P4_2/nmc", "fit": 1}, "method": "One abrupt interface between two stoichiometric slabs in vacuum, at 0 K, with the film strained to the substrate. Indices are on the axes of each space group's standard setting. Each crystal was relaxed beforehand in r²SCAN+rVV10 in VASP. The learned potential PET-MAD ranked its faces and endings, and with D3 chose the arrangement, and but for magnetic metals and some other magnets set the film's thinning and inner displacements and each slab's far face, which DFT holds as they are. r²SCAN+rVV10 in our DFT code (PAW, 480 eV, dipole correction) relaxed up to 6 Å on each side of the interface, and the same atoms of each slab alone, for up to three pairs of endings. The values are those of the pair with the highest work of separation less the cost of its two cuts, which is the potential's less what the bare slabs gain in DFT. Band edges are those of the unstrained bulk crystals in HSE06, plus any spin–orbit shift from r²SCAN in VASP, lined up by the atoms' potentials in each slab's middle, and followed to the interface along any field there.", "check_against_measurements": {"summary": "The valence offsets were compared with published measurements on 103 pairs, whatever face was measured, and the conduction offsets on 40, many of them derived from measured gaps. They were 0.91 and 0.93 eV off (root mean square). Half of the valence offsets were within 0.38 eV, but 19 missed by over 1 eV, and the worst by 3.9 eV. Sorted afterwards, those with a face that is said to be made neutral by a partly filled plane, or with a warning of a field, did no better than predicting no change, and those with a gap of over 6 eV were about 1.2 eV off. The work and the dipole are unchecked. About a fifth of the library was added after this comparison: most of its magnets, ordered alloys and semimetals, every crystal of over 24 atoms, and those with Pr, Nd or a noble gas.", "properties": {"valence offset": {"bar": "missed, with a mean error in a change of 0.92 eV, against a bar of 0.35 and 1.76 for predicting no change", "least_change_taken_as_resolved": "0.95 eV"}, "conduction offset": {"bar": "missed, with a mean error in a change of 0.70 eV, against a bar of 0.35 and 1.42 for predicting no change", "least_change_taken_as_resolved": "0.95 eV"}}}, "warnings": ["Nothing tests how far the two crystals would react in time, or whether this interface could be grown. Other faces, endings or oxygen contents can give very different values."], "substrate": {"formula": "FeS2", "space_group": "Pa-3", "lattice_lengths_A": [5.389, 5.389, 5.389], "face": "(100)", "cells_in_the_ending": 1, "outer_planes_before_relaxing": "S₂, Fe₂ at 0.6 Å, S₂ at 1.2 Å, S₂ at 2.7 Å", "on_the_relaxed_bare_face": "each element's outermost atom lies at a depth of 0.0 Å for S and 0.7 Å for Fe", "hse06_gap_eV": 2.24, "r2scan_rvv10_gap_without_spin_orbit_coupling_eV": 0.92, "spin_orbit_coupling_included": false, "bare_ionisation_energy_eV": 6.45, "bare_electron_affinity_eV": 4.21}, "film": {"formula": "HfO2", "space_group": "P4_2/nmc", "lattice_lengths_A": [3.564, 3.564, 5.152], "face": "(100)", "cells_in_the_ending": 1, "outer_planes_before_relaxing": "HfO₂, HfO₂ at 1.8 Å", "on_the_relaxed_bare_face": "each element's outermost atom lies at a depth of 0.0 Å for O and 0.4 Å for Hf", "note": "The lattice lengths are the unstrained crystal's, and the bare levels the strained film's.", "hse06_gap_eV": 6.3, "r2scan_rvv10_gap_without_spin_orbit_coupling_eV": 5.16, "spin_orbit_coupling_included": true, "bare_ionisation_energy_eV": 7.45, "bare_electron_affinity_eV": 1.15}, "fit": "3 cells of HfO₂(100) on 2 of FeS₂(100), with [001] along [010], in 58.1 Å² and 207 atoms; the film is strained by +4.6% and +0.8% in the plane and −1.1% along its normal", "values": {"valence_offset_eV": -0.53, "conduction_offset_eV": 3.53, "work_of_separation_J_per_m2": 0.55, "shortest_distance_across_A": 2.76, "interface_dipole_eV": 0.47, "alignment": "straddling (type I), with the lower conduction edge in FeS₂ and the higher valence edge in FeS₂"}, "standard_errors": {}, "definitions": {"valence_offset_eV": "The film's valence edge less the substrate's.", "conduction_offset_eV": "The film's conduction edge less the substrate's.", "work_of_separation_J_per_m2": "The energy to part the interface into two relaxed slabs, with the film still strained.", "shortest_distance_across_A": "The shortest distance between an atom of the substrate and one of the film.", "interface_dipole_eV": "How far joining raises the film's levels against the substrate's, from where a common vacuum level puts them."}, "search": ["the learned potential PET-MAD, with D3's dispersion, relaxed 32 placings, and has a work of separation of 0.59 J/m² for this one", "FeS₂ ends, before relaxing and in one cell of its face, in S₂, Fe₂ at 0.6 Å, S₂ at 1.2 Å, S₂ at 2.7 Å", "HfO₂ ends, before relaxing and in one cell of its face, in HfO₂, HfO₂ at 1.8 Å"], "other_endings": [], "bonding": "shortest distance across 2.76 Å (O–S, the film's atom first); contacts within 1.17 times their covalent radii and 0.7 Å of both atoms' shortest: Hf–S 5.2 per nm² at 2.92–3.06 Å", "structure": {"cell_A": [[5.389, 0.0, 0.0], [0.0, 10.778, 0.0], [0.0, 0.0, 57.6]], "symbols": "S S Fe Fe S S S S Fe Fe S S S S Fe Fe S S S S Fe Fe S S S S Fe Fe S S S S Fe Fe S S S S Fe Fe S S S S Fe Fe S S S S Fe Fe S S S S Fe Fe S S S S Fe Fe S S S S Fe Fe S S S S Fe Fe S S S S Fe Fe S S S S Fe Fe S S S S Fe Fe S S S S Fe Fe S S S S Fe Fe S S Hf O O Hf O O Hf O O Hf O O Hf O O Hf O O Hf O O Hf O O Hf O O Hf O O Hf O O Hf O O Hf O O Hf O O Hf O O Hf O O Hf O O Hf O O Hf O O Hf O O Hf O O Hf O O Hf O O Hf O O Hf O O Hf O O Hf O O Hf O O Hf O O Hf O O Hf O O Hf O O Hf O O", "substrate_atoms": 108, "positions_from_the_learned_potential_A": [[3.34, 4.75, 7.22], [4.74, 2.06, 7.21], [5.34, 0.07, 7.93], [2.74, 2.76, 7.93], [2.06, 0.66, 8.35], [0.63, 3.36, 8.35], [3.32, 3.32, 9.88], [4.77, 0.63, 9.88], [5.38, 2.69, 10.5], [2.7, 10.77, 10.5], [2.07, 2.06, 11.11], [0.63, 4.76, 11.11], [3.31, 4.77, 12.56], [4.77, 2.08, 12.56], [0.0, 0.0, 13.17], [2.69, 2.69, 13.17], [2.08, 0.62, 13.79], [0.62, 3.31, 13.79], [3.31, 3.31, 15.25], [4.77, 0.62, 15.25], [0.0, 2.69, 15.87], [2.69, 0.0, 15.87], [2.08, 2.08, 16.49], [0.62, 4.77, 16.49], [3.31, 4.77, 17.94], [4.77, 2.08, 17.94], [0.0, 0.0, 18.56], [2.69, 2.69, 18.56], [2.08, 0.62, 19.18], [0.62, 3.31, 19.18], [3.31, 3.31, 20.64], [4.77, 0.62, 20.64], [0.0, 2.69, 21.26], [2.69, 0.0, 21.26], [2.08, 2.08, 21.88], [0.62, 4.77, 21.88], [3.31, 4.77, 23.33], [4.77, 2.08, 23.33], [0.0, 0.0, 23.95], [2.69, 2.69, 23.95], [2.08, 0.62, 24.57], [0.62, 3.31, 24.57], [3.32, 3.33, 26.02], [4.76, 0.64, 26.01], [0.01, 2.71, 26.64], [2.69, 0.01, 26.62], [2.08, 2.07, 27.27], [0.62, 4.77, 27.25], [3.34, 4.7, 28.84], [4.77, 2.01, 28.82], [0.04, 10.7, 29.18], [2.67, 2.61, 29.24], [2.03, 0.57, 29.93], [0.69, 3.34, 29.93], [3.34, 10.14, 7.22], [4.74, 7.45, 7.21], [5.34, 5.45, 7.93], [2.74, 8.15, 7.93], [2.06, 6.05, 8.35], [0.63, 8.75, 8.35], [3.32, 8.71, 9.88], [4.77, 6.02, 9.88], [5.38, 8.08, 10.5], [2.7, 5.38, 10.5], [2.07, 7.45, 11.11], [0.63, 10.15, 11.11], [3.31, 10.16, 12.56], [4.77, 7.46, 12.56], [0.0, 5.39, 13.17], [2.69, 8.08, 13.17], [2.08, 6.01, 13.79], [0.62, 8.7, 13.79], [3.31, 8.7, 15.25], [4.77, 6.01, 15.25], [0.0, 8.08, 15.87], [2.69, 5.39, 15.87], [2.08, 7.46, 16.49], [0.62, 10.16, 16.49], [3.31, 10.16, 17.94], [4.77, 7.46, 17.94], [0.0, 5.39, 18.56], [2.69, 8.08, 18.56], [2.08, 6.01, 19.18], [0.62, 8.7, 19.18], [3.31, 8.7, 20.64], [4.77, 6.01, 20.64], [0.0, 8.08, 21.26], [2.69, 5.39, 21.26], [2.08, 7.46, 21.88], [0.62, 10.16, 21.88], [3.31, 10.16, 23.33], [4.77, 7.46, 23.33], [0.0, 5.39, 23.95], [2.69, 8.08, 23.95], [2.08, 6.01, 24.57], [0.62, 8.7, 24.57], [3.32, 8.72, 26.0], [4.76, 6.02, 26.01], [5.39, 8.09, 26.61], [2.69, 5.39, 26.64], [2.07, 7.46, 27.23], [0.61, 10.16, 27.23], [3.32, 10.1, 28.75], [4.74, 7.39, 28.74], [0.04, 5.32, 29.21], [2.64, 8.02, 29.19], [2.0, 6.07, 29.9], [0.62, 8.71, 29.82], [1.79, 10.29, 50.03], [0.66, 1.3, 50.39], [3.13, 1.31, 50.32], [4.55, 1.3, 48.85], [0.32, 10.29, 48.6], [3.1, 10.29, 48.51], [2.36, 10.29, 46.6], [1.43, 1.31, 46.61], [4.11, 1.31, 46.78], [5.15, 1.3, 44.97], [0.76, 10.29, 44.97], [3.46, 10.29, 44.97], [2.43, 10.28, 43.2], [1.43, 1.3, 43.2], [4.12, 1.3, 43.2], [5.15, 1.3, 41.44], [0.76, 10.29, 41.44], [3.46, 10.29, 41.44], [2.43, 10.28, 39.68], [1.43, 1.3, 39.68], [4.12, 1.3, 39.68], [5.15, 1.3, 37.92], [0.76, 10.29, 37.92], [3.46, 10.29, 37.92], [2.37, 10.28, 36.26], [1.44, 1.3, 36.28], [4.13, 1.29, 36.12], [4.65, 1.3, 34.08], [0.4, 10.29, 34.28], [3.17, 10.29, 34.37], [1.91, 10.31, 32.8], [0.78, 1.3, 32.56], [3.28, 1.36, 32.59], [1.79, 3.1, 50.03], [0.66, 4.9, 50.39], [3.13, 4.9, 50.32], [4.55, 4.9, 48.85], [0.32, 3.1, 48.6], [3.1, 3.1, 48.51], [2.36, 3.1, 46.6], [1.43, 4.9, 46.61], [4.11, 4.9, 46.78], [5.15, 4.9, 44.97], [0.76, 3.1, 44.97], [3.46, 3.1, 44.97], [2.43, 3.1, 43.2], [1.43, 4.89, 43.2], [4.12, 4.89, 43.2], [5.15, 4.9, 41.44], [0.76, 3.1, 41.44], [3.46, 3.1, 41.44], [2.43, 3.1, 39.68], [1.43, 4.89, 39.68], [4.12, 4.89, 39.68], [5.15, 4.9, 37.92], [0.76, 3.1, 37.92], [3.46, 3.1, 37.92], [2.35, 3.11, 36.28], [1.44, 4.9, 36.28], [4.12, 4.92, 36.12], [4.63, 4.89, 34.07], [0.4, 3.1, 34.33], [3.16, 3.11, 34.42], [1.88, 3.1, 32.87], [0.76, 4.89, 32.59], [3.27, 4.84, 32.57], [1.79, 6.69, 50.03], [0.66, 8.49, 50.39], [3.13, 8.49, 50.32], [4.55, 8.49, 48.85], [0.32, 6.69, 48.6], [3.1, 6.7, 48.51], [2.36, 6.7, 46.6], [1.43, 8.49, 46.61], [4.11, 8.49, 46.78], [5.15, 8.49, 44.97], [0.76, 6.69, 44.97], [3.46, 6.7, 44.97], [2.43, 6.69, 43.2], [1.43, 8.49, 43.2], [4.12, 8.48, 43.2], [5.15, 8.49, 41.44], [0.76, 6.69, 41.44], [3.46, 6.7, 41.44], [2.43, 6.69, 39.68], [1.43, 8.49, 39.68], [4.12, 8.48, 39.68], [5.15, 8.49, 37.92], [0.76, 6.69, 37.92], [3.46, 6.7, 37.92], [2.38, 6.7, 36.26], [1.44, 8.49, 36.27], [4.12, 8.49, 36.11], [4.66, 8.49, 34.04], [0.39, 6.68, 34.28], [3.16, 6.69, 34.36], [1.89, 6.66, 32.81], [0.85, 8.49, 32.62], [3.33, 8.51, 32.49]], "relaxed_positions_A": [[3.34, 4.75, 7.22], [4.74, 2.06, 7.21], [5.34, 0.07, 7.93], [2.74, 2.76, 7.93], [2.06, 0.66, 8.35], [0.63, 3.36, 8.35], [3.32, 3.32, 9.88], [4.77, 0.63, 9.88], [5.38, 2.69, 10.5], [2.7, 10.77, 10.5], [2.07, 2.06, 11.11], [0.63, 4.76, 11.11], [3.31, 4.77, 12.56], [4.77, 2.08, 12.56], [0.0, 0.0, 13.17], [2.69, 2.69, 13.17], [2.08, 0.62, 13.79], [0.62, 3.31, 13.79], [3.31, 3.31, 15.25], [4.77, 0.62, 15.25], [0.0, 2.69, 15.87], [2.69, 0.0, 15.87], [2.08, 2.08, 16.49], [0.62, 4.77, 16.49], [3.31, 4.77, 17.94], [4.77, 2.08, 17.94], [0.0, 0.0, 18.56], [2.69, 2.69, 18.56], [2.08, 0.62, 19.18], [0.62, 3.31, 19.18], [3.31, 3.31, 20.64], [4.77, 0.62, 20.64], [0.0, 2.69, 21.26], [2.69, 0.0, 21.26], [2.08, 2.08, 21.88], [0.62, 4.77, 21.88], [3.31, 4.77, 23.33], [4.77, 2.08, 23.33], [0.0, 0.0, 23.95], [2.69, 2.69, 23.95], [2.08, 0.62, 24.57], [0.62, 3.31, 24.57], [3.32, 3.31, 26.04], [4.77, 0.63, 26.02], [0.01, 2.7, 26.67], [2.7, -0.0, 26.64], [2.09, 2.06, 27.28], [0.63, 4.76, 27.28], [3.35, 4.72, 28.83], [4.79, 2.02, 28.81], [0.04, 10.71, 29.2], [2.7, 2.62, 29.28], [2.05, 0.57, 29.93], [0.72, 3.35, 29.95], [3.34, 10.14, 7.22], [4.74, 7.45, 7.21], [5.34, 5.45, 7.93], [2.74, 8.15, 7.93], [2.06, 6.05, 8.35], [0.63, 8.75, 8.35], [3.32, 8.71, 9.88], [4.77, 6.02, 9.88], [5.38, 8.08, 10.5], [2.7, 5.38, 10.5], [2.07, 7.45, 11.11], [0.63, 10.15, 11.11], [3.31, 10.16, 12.56], [4.77, 7.46, 12.56], [0.0, 5.39, 13.17], [2.69, 8.08, 13.17], [2.08, 6.01, 13.79], [0.62, 8.7, 13.79], [3.31, 8.7, 15.25], [4.77, 6.01, 15.25], [0.0, 8.08, 15.87], [2.69, 5.39, 15.87], [2.08, 7.46, 16.49], [0.62, 10.16, 16.49], [3.31, 10.16, 17.94], [4.77, 7.46, 17.94], [0.0, 5.39, 18.56], [2.69, 8.08, 18.56], [2.08, 6.01, 19.18], [0.62, 8.7, 19.18], [3.31, 8.7, 20.64], [4.77, 6.01, 20.64], [0.0, 8.08, 21.26], [2.69, 5.39, 21.26], [2.08, 7.46, 21.88], [0.62, 10.16, 21.88], [3.31, 10.16, 23.33], [4.77, 7.46, 23.33], [0.0, 5.39, 23.95], [2.69, 8.08, 23.95], [2.08, 6.01, 24.57], [0.62, 8.7, 24.57], [3.32, 8.7, 26.01], [4.77, 6.0, 26.02], [5.39, 8.07, 26.62], [2.7, 5.38, 26.67], [2.07, 7.46, 27.25], [0.62, 10.15, 27.24], [3.33, 10.12, 28.74], [4.76, 7.42, 28.75], [0.05, 5.33, 29.27], [2.66, 8.04, 29.22], [2.01, 6.11, 29.92], [0.63, 8.74, 29.84], [1.79, 10.32, 49.97], [0.66, 1.33, 50.33], [3.14, 1.33, 50.26], [4.56, 1.33, 48.79], [0.33, 10.32, 48.54], [3.11, 10.32, 48.45], [2.36, 10.32, 46.54], [1.44, 1.33, 46.55], [4.12, 1.33, 46.72], [5.16, 1.33, 44.9], [0.77, 10.32, 44.91], [3.47, 10.32, 44.9], [2.44, 10.31, 43.14], [1.44, 1.33, 43.14], [4.13, 1.32, 43.14], [5.16, 1.33, 41.38], [0.77, 10.32, 41.38], [3.47, 10.32, 41.38], [2.44, 10.31, 39.62], [1.44, 1.33, 39.62], [4.13, 1.32, 39.62], [5.16, 1.33, 37.86], [0.77, 10.32, 37.86], [3.47, 10.32, 37.86], [2.37, 10.31, 36.21], [1.43, 1.33, 36.21], [4.1, 1.32, 36.06], [4.59, 1.34, 34.02], [0.35, 10.33, 34.23], [3.13, 10.31, 34.29], [1.84, 10.34, 32.77], [0.69, 1.33, 32.48], [3.19, 1.41, 32.53], [1.79, 3.13, 49.97], [0.66, 4.93, 50.33], [3.14, 4.93, 50.26], [4.56, 4.93, 48.79], [0.33, 3.13, 48.54], [3.11, 3.13, 48.45], [2.36, 3.13, 46.54], [1.44, 4.93, 46.55], [4.12, 4.93, 46.72], [5.16, 4.93, 44.9], [0.77, 3.13, 44.91], [3.47, 3.13, 44.9], [2.44, 3.13, 43.14], [1.44, 4.92, 43.14], [4.13, 4.92, 43.14], [5.16, 4.93, 41.38], [0.77, 3.13, 41.38], [3.47, 3.13, 41.38], [2.44, 3.13, 39.62], [1.44, 4.92, 39.62], [4.13, 4.92, 39.62], [5.16, 4.93, 37.86], [0.77, 3.13, 37.86], [3.47, 3.13, 37.86], [2.35, 3.13, 36.23], [1.43, 4.93, 36.22], [4.1, 4.95, 36.06], [4.57, 4.92, 34.02], [0.35, 3.13, 34.26], [3.13, 3.14, 34.35], [1.8, 3.13, 32.81], [0.67, 4.94, 32.5], [3.17, 4.87, 32.52], [1.79, 6.72, 49.97], [0.66, 8.52, 50.33], [3.14, 8.52, 50.26], [4.56, 8.52, 48.79], [0.33, 6.72, 48.54], [3.11, 6.72, 48.45], [2.36, 6.73, 46.54], [1.44, 8.52, 46.55], [4.12, 8.52, 46.72], [5.16, 8.52, 44.9], [0.77, 6.72, 44.91], [3.47, 6.72, 44.9], [2.44, 6.72, 43.14], [1.44, 8.51, 43.14], [4.13, 8.51, 43.14], [5.16, 8.52, 41.38], [0.77, 6.72, 41.38], [3.47, 6.72, 41.38], [2.44, 6.72, 39.62], [1.44, 8.51, 39.62], [4.13, 8.51, 39.62], [5.16, 8.52, 37.86], [0.77, 6.72, 37.86], [3.47, 6.72, 37.86], [2.36, 6.72, 36.21], [1.44, 8.52, 36.21], [4.11, 8.52, 36.04], [4.6, 8.52, 33.99], [0.35, 6.7, 34.25], [3.14, 6.73, 34.29], [1.82, 6.69, 32.78], [0.77, 8.51, 32.59], [3.25, 8.53, 32.4]], "largest_force_eV_per_A": 0.034}, "run_times": ["structure search with the learned potential PET-MAD and D3 (207 atoms): 541 s on 16 vCPUs (AMD EPYC).", "r²SCAN+rVV10 potentials and edges of a bulk crystal in our DFT code, 2 runs (6 to 12 atoms): 4 to 13 s each on 16 vCPUs (AMD EPYC).", "HSE06 band edges of a bulk crystal in our DFT code, 2 runs (6 to 12 atoms): 7 to 9 s each on 16 vCPUs (AMD EPYC).", "r²SCAN+rVV10 relaxation of a slab in our DFT code, 3 runs (99 to 207 atoms): 98 to 1,796 s each on 16 vCPUs (AMD EPYC, Intel Xeon).", "r²SCAN+rVV10 single point of a slab in our DFT code, 3 runs (99 to 207 atoms): 41 to 240 s each on 16 vCPUs (AMD EPYC, Intel Xeon)."]}